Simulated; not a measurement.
{"material": "Fm-3m PbF₂(110) on Pbam PbZrO₃(100)", "family": "junctions of semiconductors and insulators", "design": {"substrate": "PbZrO3", "film": "PbF2", "fit": 1}, "method": "One abrupt interface between two stoichiometric slabs in vacuum, at 0 K, with the film strained to the substrate. Indices are on the axes of each space group's standard setting. Each crystal was relaxed beforehand in r²SCAN+rVV10 in VASP. The learned potential PET-MAD ranked its faces and endings, and with D3 chose the arrangement, and but for magnetic metals and some other magnets set the film's thinning and inner displacements and each slab's far face, which DFT holds as they are. r²SCAN+rVV10 in our DFT code (PAW, 480 eV, dipole correction) relaxed up to 6 Å on each side of the interface, and the same atoms of each slab alone, for up to three pairs of endings. The values are those of the pair with the highest work of separation less the cost of its two cuts, which is the potential's less what the bare slabs gain in DFT. Band edges are those of the unstrained bulk crystals in HSE06, plus any spin–orbit shift, lined up by the atoms' potentials in each slab's middle, and followed to the interface along any field there. The spin–orbit shifts of PbZrO₃ and PbF₂ are HSE06's own, on that build. They're how far the whole zone's edges move, against the mean potential, when the coupling is turned on.", "check_against_measurements": {"summary": "The valence offsets were compared with published measurements on 103 pairs, whatever face was measured, and the conduction offsets on 40, many of them derived from measured gaps. They were 0.91 and 0.93 eV off (root mean square). Half of the valence offsets were within 0.38 eV, but 19 missed by over 1 eV, and the worst by 3.9 eV. Sorted afterwards, those with a face that is said to be made neutral by a partly filled plane, or with a warning of a field, did no better than predicting no change, and those with a gap of over 6 eV were about 1.2 eV off. The work and the dipole are unchecked. About a fifth of the library was added after this comparison: most of its magnets, ordered alloys and semimetals, every crystal of over 24 atoms, and those with Pr, Nd or a noble gas.", "properties": {"valence offset": {"bar": "missed, with a mean error in a change of 0.92 eV, against a bar of 0.35 and 1.76 for predicting no change", "least_change_taken_as_resolved": "0.95 eV"}, "conduction offset": {"bar": "missed, with a mean error in a change of 0.70 eV, against a bar of 0.35 and 1.42 for predicting no change", "least_change_taken_as_resolved": "0.95 eV"}}}, "known_limit": "Our DFT code often warns that a k-mesh, which is shifted off Γ, lacks the crystal's symmetry. For 107 bulk crystals with that warning, the HSE06 gaps were within 0.1 eV of VASP's. Its effect on the slabs is untested.", "warnings": ["Only those faces of PbZrO₃ that have small cells were tried, so it may have one of lower energy.", "Nothing tests how far the two crystals would react in time, or whether this interface could be grown. Other faces, endings or oxygen contents can give very different values."], "caution": "Some of these results are doubtful; see the notes after them.", "substrate": {"formula": "PbZrO3", "space_group": "Pbam", "lattice_lengths_A": [5.88, 11.804, 8.193], "face": "(100)", "cells_in_the_ending": 1, "outer_planes_before_relaxing": "O₂, Pb₂Zr₂ at 0.4 Å, O₆ at 1.7 Å, O₂ at 1.9 Å (the cut goes through a plane of Pb₃Zr₄O₃, and leaves it partly filled, with Pb₂Zr₂O)", "on_the_relaxed_bare_face": "each element's outermost atom lies at a depth of 0.0 Å for O, 0.6 Å for Zr and 0.8 Å for Pb", "hse06_gap_eV": 3.46, "r2scan_rvv10_gap_without_spin_orbit_coupling_eV": 3.12, "spin_orbit_coupling_included": true, "bare_ionisation_energy_eV": 5.63, "bare_electron_affinity_eV": 2.17}, "film": {"formula": "PbF2", "space_group": "Fm-3m", "lattice_lengths_A": [5.894, 5.894, 5.894], "face": "(110)", "cells_in_the_ending": 1, "outer_planes_before_relaxing": "PbF₂, PbF₂ at 2.1 Å", "on_the_relaxed_bare_face": "each element's outermost atom lies at a depth of 0.0 Å for Pb and 0.0 Å for F", "note": "The lattice lengths are the unstrained crystal's, and the bare levels the strained film's.", "hse06_gap_eV": 5.32, "r2scan_rvv10_gap_without_spin_orbit_coupling_eV": 4.88, "spin_orbit_coupling_included": true, "bare_ionisation_energy_eV": 7.15, "bare_electron_affinity_eV": 1.83}, "fit": "4 cells of PbF₂(110) on 1 of PbZrO₃(100), with [1-10] along [001], in 96.7 Å² and 248 atoms; the film is strained by +0.1% and −1.7% in the plane and +0.9% along its normal", "values": {"valence_offset_eV": -1.61, "conduction_offset_eV": 0.26, "work_of_separation_J_per_m2": 0.81, "shortest_distance_across_A": 2.14, "interface_dipole_eV": -0.08, "alignment": "straddling (type I), with the lower conduction edge in PbZrO₃ and the higher valence edge in PbZrO₃"}, "standard_errors": {}, "definitions": {"valence_offset_eV": "The film's valence edge less the substrate's.", "conduction_offset_eV": "The film's conduction edge less the substrate's.", "work_of_separation_J_per_m2": "The energy to part the interface into two relaxed slabs, with the film still strained.", "shortest_distance_across_A": "The shortest distance between an atom of the substrate and one of the film.", "interface_dipole_eV": "How far joining raises the film's levels against the substrate's, from where a common vacuum level puts them."}, "search": ["the learned potential PET-MAD, with D3's dispersion, relaxed 32 placings of 2 pairs of endings, and has a work of separation of 0.80 J/m² for this one", "PbZrO₃ ends, before relaxing and in one cell of its face, in O₂, Pb₂Zr₂ at 0.4 Å, O₆ at 1.7 Å, O₂ at 1.9 Å (the cut goes through a plane of Pb₃Zr₄O₃, and leaves it partly filled, with Pb₂Zr₂O)", "PbF₂ ends, before relaxing and in one cell of its face, in PbF₂, PbF₂ at 2.1 Å"], "other_endings": ["in the same DFT with PbZrO₃ ending in PbO₂, PbZr₂ at 0.4 Å, O₆ at 1.7 Å, O₂ at 1.9 Å (the cut goes through a plane of Pb₂Zr₄O₂, and leaves it partly filled, with PbZr₂O₂), which ranks 0.17 J/m² behind: valence offset −2.55 eV, conduction offset −0.68 eV, dipole −0.89 eV and work of separation 0.64 J/m², with a bare ionisation energy of 5.49 eV for PbZrO₃ and Pb–O nearest across (its joined cell's furthest atom, of F, moved 0.99 Å)"], "bonding": "shortest distance across 2.14 Å (F–Zr, the film's atom first); contacts within 1.17 times their covalent radii and 0.7 Å of both atoms' shortest: F–Zr 4.1 per nm² at 2.14–2.33 Å, Pb–O 4.1 per nm² at 2.24–2.36 Å, F–Pb 1.0 per nm² at 2.35 Å", "structure": {"cell_A": [[8.193, 0.0, 0.0], [0.0, 11.804, 0.0], [0.0, 0.0, 53.76]], "symbols": "O O Zr Zr Pb Pb O O O O O O O O O Pb Pb O Zr Zr Zr Zr O Pb Pb O O O O O O O O O O Pb Pb O Zr Zr Zr Zr O Pb Pb O O O O O O O O O O Pb Pb O Zr Zr Zr Zr O Pb Pb O O O O O O O O O O Pb Pb O Zr Zr Zr Zr O Pb Pb O O O O O O O O O O Pb Pb O Zr Zr Zr Zr O Pb Pb O O O O O O O O O O Pb Pb O Zr Zr Zr Zr O Pb Pb O O O O O O O O O Pb Pb Zr Zr O O Pb F F Pb F F Pb F F Pb F F Pb F F Pb F F Pb F F Pb F F Pb F F Pb F F Pb F F Pb F F Pb F F Pb F F Pb F F Pb F F Pb F F Pb F F Pb F F Pb F F Pb F F Pb F F Pb F F Pb F F Pb F F Pb F F Pb F F Pb F F Pb F F Pb F F Pb F F Pb F F Pb F F Pb F F Pb F F Pb F F", "substrate_atoms": 140, "positions_from_the_learned_potential_A": [[0.01, 1.43, 7.08], [4.1, 1.38, 7.14], [2.07, 1.3, 7.7], [6.13, 1.26, 7.68], [8.16, 4.05, 7.84], [4.18, 4.57, 7.9], [1.9, 2.95, 8.71], [6.3, 2.93, 8.66], [5.84, 5.67, 8.86], [2.52, 5.72, 8.88], [6.1, 11.78, 9.06], [2.06, 11.71, 8.97], [6.6, 8.8, 9.16], [1.73, 8.58, 9.39], [0.02, 4.57, 10.06], [3.66, 7.38, 10.03], [8.13, 7.49, 8.54], [4.12, 3.99, 10.28], [6.16, 10.19, 10.44], [1.99, 10.26, 10.46], [6.13, 4.52, 10.53], [2.07, 4.44, 10.5], [4.07, 9.98, 10.62], [8.17, 1.46, 10.78], [4.15, 1.39, 10.82], [8.19, 10.74, 10.89], [6.38, 2.8, 11.72], [1.81, 2.85, 11.78], [2.43, 0.03, 11.93], [5.75, 0.02, 11.95], [2.3, 5.98, 11.82], [5.98, 5.85, 11.99], [1.86, 9.05, 12.23], [6.35, 9.03, 12.19], [0.0, 1.11, 13.12], [4.1, 10.35, 13.13], [0.0, 10.28, 13.17], [4.1, 1.86, 13.26], [2.05, 7.37, 13.36], [6.14, 7.37, 13.36], [2.05, 1.47, 13.46], [6.14, 1.47, 13.46], [4.1, 7.76, 13.56], [0.0, 4.38, 13.65], [4.1, 4.45, 13.69], [0.0, 7.01, 13.71], [1.79, 3.09, 14.7], [6.41, 3.09, 14.7], [5.75, 5.9, 14.88], [2.44, 5.9, 14.88], [5.96, 0.0, 14.88], [2.23, 0.0, 14.88], [6.41, 8.72, 15.06], [1.79, 8.72, 15.06], [0.0, 4.79, 16.06], [4.1, 7.35, 16.07], [0.0, 7.42, 16.11], [4.1, 4.04, 16.2], [6.14, 10.34, 16.3], [2.05, 10.34, 16.3], [6.14, 4.43, 16.4], [2.05, 4.43, 16.4], [4.1, 9.95, 16.5], [0.0, 1.52, 16.59], [4.1, 1.45, 16.63], [0.0, 10.69, 16.65], [6.41, 2.82, 17.64], [1.79, 2.82, 17.64], [2.44, 0.0, 17.82], [5.75, 0.0, 17.82], [2.23, 5.9, 17.82], [5.96, 5.9, 17.82], [1.79, 8.99, 18.0], [6.41, 8.99, 18.0], [0.0, 1.11, 19.0], [4.1, 10.35, 19.01], [0.0, 10.28, 19.05], [4.1, 1.86, 19.14], [2.05, 7.37, 19.24], [6.14, 7.37, 19.24], [2.05, 1.47, 19.34], [6.14, 1.47, 19.34], [4.1, 7.76, 19.44], [0.0, 4.38, 19.53], [4.1, 4.45, 19.57], [0.0, 7.01, 19.59], [1.79, 3.09, 20.58], [6.41, 3.09, 20.58], [5.75, 5.9, 20.76], [2.44, 5.9, 20.76], [5.96, 0.0, 20.76], [2.23, 0.0, 20.76], [6.41, 8.72, 20.94], [1.79, 8.72, 20.94], [0.0, 4.79, 21.94], [4.1, 7.35, 21.95], [0.0, 7.42, 21.99], [4.1, 4.04, 22.08], [6.14, 10.34, 22.18], [2.05, 10.34, 22.18], [6.14, 4.43, 22.28], [2.05, 4.43, 22.28], [4.1, 9.95, 22.38], [8.17, 1.49, 22.53], [4.04, 1.44, 22.57], [0.0, 10.7, 22.46], [6.47, 2.93, 23.66], [1.81, 2.8, 23.49], [2.42, 11.8, 23.7], [5.79, 0.03, 23.69], [2.29, 5.76, 23.83], [5.98, 5.94, 23.63], [1.77, 8.96, 23.83], [6.43, 9.0, 23.86], [8.18, 1.19, 24.87], [4.12, 10.35, 24.84], [8.16, 10.25, 24.9], [4.08, 1.81, 25.01], [2.08, 7.39, 25.15], [6.09, 7.33, 25.09], [2.02, 1.47, 25.28], [6.11, 1.5, 25.3], [4.11, 7.82, 25.16], [8.07, 4.21, 25.39], [3.65, 4.42, 25.53], [0.02, 6.98, 25.4], [1.84, 3.19, 26.32], [6.55, 2.95, 26.69], [5.9, 6.12, 26.78], [2.58, 6.07, 26.72], [5.99, 11.75, 26.59], [2.1, 11.8, 26.65], [6.5, 8.82, 26.7], [1.65, 8.79, 26.72], [4.2, 6.99, 27.95], [8.07, 7.34, 27.66], [6.07, 10.34, 27.92], [1.96, 10.34, 27.93], [4.03, 9.98, 28.22], [8.13, 10.32, 28.49], [2.8, 3.42, 46.68], [4.86, 2.0, 46.63], [4.86, 10.73, 46.62], [4.86, 0.47, 44.77], [2.81, 10.71, 44.75], [6.91, 2.03, 44.76], [2.81, 3.42, 42.52], [4.86, 1.94, 42.54], [4.86, 10.79, 42.53], [4.86, 0.47, 40.45], [2.81, 10.78, 40.45], [2.81, 1.96, 40.45], [2.81, 3.42, 38.35], [4.86, 1.93, 38.35], [4.86, 10.81, 38.35], [4.86, 0.47, 36.24], [2.81, 10.78, 36.24], [2.81, 1.96, 36.24], [2.84, 3.4, 34.13], [4.88, 1.95, 34.01], [4.84, 10.69, 34.33], [5.01, 0.82, 31.79], [2.8, 10.94, 32.33], [2.73, 2.14, 31.8], [2.51, 3.55, 29.64], [5.01, 2.27, 29.86], [5.95, 11.28, 29.84], [2.8, 9.32, 46.68], [4.86, 7.91, 46.63], [4.86, 4.82, 46.62], [4.86, 6.37, 44.77], [2.81, 4.81, 44.75], [6.91, 7.93, 44.76], [2.81, 9.32, 42.52], [4.86, 7.84, 42.54], [4.86, 4.89, 42.53], [4.86, 6.37, 40.45], [2.81, 4.88, 40.45], [2.81, 7.86, 40.45], [2.81, 9.32, 38.35], [4.86, 7.83, 38.35], [4.86, 4.91, 38.35], [4.86, 6.37, 36.24], [2.81, 4.88, 36.24], [2.81, 7.86, 36.24], [2.76, 9.36, 34.2], [4.92, 7.63, 34.02], [4.85, 4.89, 33.99], [4.97, 6.27, 32.07], [2.81, 4.78, 31.79], [2.92, 7.79, 32.01], [3.85, 9.59, 30.59], [6.21, 8.65, 29.52], [4.57, 5.02, 29.29], [6.9, 3.42, 46.68], [0.76, 2.0, 46.63], [0.77, 10.73, 46.62], [0.76, 0.47, 44.77], [6.91, 10.71, 44.75], [2.81, 2.03, 44.76], [6.91, 3.42, 42.52], [0.77, 1.94, 42.54], [0.77, 10.79, 42.53], [0.76, 0.47, 40.45], [6.91, 10.78, 40.45], [6.91, 1.96, 40.45], [6.91, 3.42, 38.35], [0.77, 1.93, 38.35], [0.76, 10.81, 38.35], [0.76, 0.47, 36.24], [6.91, 10.78, 36.24], [6.91, 1.96, 36.24], [6.96, 3.43, 34.11], [0.86, 1.9, 33.96], [0.74, 10.73, 34.25], [0.85, 0.79, 31.82], [6.77, 10.96, 32.31], [6.93, 2.03, 32.12], [6.64, 3.56, 28.89], [0.51, 2.26, 29.96], [2.24, 11.34, 29.82], [6.9, 9.32, 46.68], [0.76, 7.91, 46.63], [0.77, 4.82, 46.62], [0.76, 6.37, 44.77], [6.91, 4.81, 44.75], [2.81, 7.93, 44.76], [6.91, 9.32, 42.52], [0.77, 7.84, 42.54], [0.77, 4.89, 42.53], [0.76, 6.37, 40.45], [6.91, 4.88, 40.45], [6.91, 7.86, 40.45], [6.91, 9.32, 38.35], [0.77, 7.83, 38.35], [0.76, 4.91, 38.35], [0.76, 6.37, 36.24], [6.91, 4.88, 36.24], [6.91, 7.86, 36.24], [6.87, 9.35, 34.22], [0.76, 7.73, 34.09], [0.87, 4.89, 34.0], [0.82, 6.25, 32.0], [6.97, 4.93, 32.13], [6.91, 7.8, 31.98], [7.98, 9.63, 30.66], [1.93, 8.7, 29.57], [0.88, 5.18, 29.71]], "relaxed_positions_A": [[0.01, 1.43, 7.08], [4.1, 1.38, 7.14], [2.07, 1.3, 7.7], [6.13, 1.26, 7.68], [8.16, 4.05, 7.84], [4.18, 4.57, 7.9], [1.9, 2.95, 8.71], [6.3, 2.93, 8.66], [5.84, 5.67, 8.86], [2.52, 5.72, 8.88], [6.1, 11.78, 9.06], [2.06, 11.71, 8.97], [6.6, 8.8, 9.16], [1.73, 8.58, 9.39], [0.02, 4.57, 10.06], [3.66, 7.38, 10.03], [8.13, 7.49, 8.54], [4.12, 3.99, 10.28], [6.16, 10.19, 10.44], [1.99, 10.26, 10.46], [6.13, 4.52, 10.53], [2.07, 4.44, 10.5], [4.07, 9.98, 10.62], [8.17, 1.46, 10.78], [4.15, 1.39, 10.82], [8.19, 10.74, 10.89], [6.38, 2.8, 11.72], [1.81, 2.85, 11.78], [2.43, 0.03, 11.93], [5.75, 0.02, 11.95], [2.3, 5.98, 11.82], [5.98, 5.85, 11.99], [1.86, 9.05, 12.23], [6.35, 9.03, 12.19], [0.0, 1.11, 13.12], [4.1, 10.35, 13.13], [0.0, 10.28, 13.17], [4.1, 1.86, 13.26], [2.05, 7.37, 13.36], [6.14, 7.37, 13.36], [2.05, 1.47, 13.46], [6.14, 1.47, 13.46], [4.1, 7.76, 13.56], [0.0, 4.38, 13.65], [4.1, 4.45, 13.69], [0.0, 7.01, 13.71], [1.79, 3.09, 14.7], [6.41, 3.09, 14.7], [5.75, 5.9, 14.88], [2.44, 5.9, 14.88], [5.96, 0.0, 14.88], [2.23, 0.0, 14.88], [6.41, 8.72, 15.06], [1.79, 8.72, 15.06], [0.0, 4.79, 16.06], [4.1, 7.35, 16.07], [0.0, 7.42, 16.11], [4.1, 4.04, 16.2], [6.14, 10.34, 16.3], [2.05, 10.34, 16.3], [6.14, 4.43, 16.4], [2.05, 4.43, 16.4], [4.1, 9.95, 16.5], [0.0, 1.52, 16.59], [4.1, 1.45, 16.63], [0.0, 10.69, 16.65], [6.41, 2.82, 17.64], [1.79, 2.82, 17.64], [2.44, 0.0, 17.82], [5.75, 0.0, 17.82], [2.23, 5.9, 17.82], [5.96, 5.9, 17.82], [1.79, 8.99, 18.0], [6.41, 8.99, 18.0], [0.0, 1.11, 19.0], [4.1, 10.35, 19.01], [0.0, 10.28, 19.05], [4.1, 1.86, 19.14], [2.05, 7.37, 19.24], [6.14, 7.37, 19.24], [2.05, 1.47, 19.34], [6.14, 1.47, 19.34], [4.1, 7.76, 19.44], [0.0, 4.38, 19.53], [4.1, 4.45, 19.57], [0.0, 7.01, 19.59], [1.79, 3.09, 20.58], [6.41, 3.09, 20.58], [5.75, 5.9, 20.76], [2.44, 5.9, 20.76], [5.96, 0.0, 20.76], [2.23, 0.0, 20.76], [6.41, 8.72, 20.94], [1.79, 8.72, 20.94], [0.0, 4.79, 21.94], [4.1, 7.35, 21.95], [0.0, 7.42, 21.99], [4.1, 4.04, 22.08], [6.14, 10.34, 22.18], [2.05, 10.34, 22.18], [6.14, 4.43, 22.28], [2.05, 4.43, 22.28], [4.1, 9.95, 22.38], [8.17, 1.49, 22.53], [4.12, 1.4, 22.52], [-0.0, 10.71, 22.5], [6.5, 2.93, 23.67], [1.7, 2.91, 23.62], [2.43, 11.87, 23.65], [5.8, 0.07, 23.66], [2.28, 5.86, 23.74], [5.93, 5.92, 23.67], [1.76, 9.03, 23.87], [6.4, 9.04, 23.89], [8.2, 1.14, 24.87], [4.13, 10.3, 24.83], [8.16, 10.3, 24.9], [4.12, 1.84, 25.02], [2.09, 7.38, 25.08], [6.09, 7.35, 25.1], [2.07, 1.46, 25.23], [6.14, 1.48, 25.3], [4.09, 7.86, 25.07], [8.22, 4.18, 25.35], [3.98, 4.51, 25.56], [-0.0, 6.94, 25.43], [1.83, 3.08, 26.5], [6.59, 2.94, 26.66], [5.61, 6.04, 26.65], [2.57, 6.07, 26.63], [6.0, 11.68, 26.55], [2.14, 11.77, 26.61], [6.5, 8.73, 26.75], [1.66, 8.74, 26.76], [4.08, 6.77, 28.05], [8.21, 7.35, 27.67], [6.08, 10.28, 27.91], [1.98, 10.34, 27.91], [4.04, 9.94, 28.25], [8.14, 10.29, 28.47], [2.74, 3.39, 46.61], [4.79, 1.97, 46.56], [4.8, 10.7, 46.55], [4.79, 0.44, 44.7], [2.75, 10.68, 44.68], [6.84, 2.0, 44.68], [2.75, 3.39, 42.45], [4.8, 1.91, 42.46], [4.8, 10.77, 42.46], [4.8, 0.44, 40.38], [2.75, 10.75, 40.38], [2.75, 1.93, 40.38], [2.75, 3.39, 38.27], [4.8, 1.9, 38.27], [4.79, 10.78, 38.27], [4.8, 0.44, 36.17], [2.75, 10.75, 36.17], [2.75, 1.93, 36.17], [2.79, 3.37, 34.0], [4.84, 1.91, 33.93], [4.75, 10.64, 34.23], [4.97, 0.87, 31.65], [2.52, 10.85, 32.23], [2.68, 2.16, 31.81], [2.26, 2.98, 28.73], [5.07, 2.07, 29.66], [6.03, 11.19, 29.86], [2.74, 9.29, 46.61], [4.79, 7.88, 46.56], [4.8, 4.8, 46.55], [4.79, 6.34, 44.7], [2.75, 4.78, 44.68], [6.84, 7.9, 44.68], [2.75, 9.29, 42.45], [4.8, 7.81, 42.46], [4.8, 4.86, 42.46], [4.8, 6.34, 40.38], [2.75, 4.85, 40.38], [2.75, 7.83, 40.38], [2.75, 9.29, 38.27], [4.8, 7.8, 38.27], [4.79, 4.88, 38.27], [4.8, 6.34, 36.17], [2.75, 4.85, 36.17], [2.75, 7.83, 36.17], [2.68, 9.34, 34.11], [4.83, 7.58, 33.96], [4.87, 4.88, 33.99], [4.92, 6.26, 32.06], [2.83, 4.99, 32.16], [2.87, 7.79, 31.96], [3.85, 9.6, 30.58], [6.2, 8.62, 29.53], [4.16, 4.45, 28.41], [6.83, 3.39, 46.61], [0.7, 1.97, 46.56], [0.7, 10.7, 46.55], [0.7, 0.44, 44.7], [6.84, 10.68, 44.68], [2.74, 2.0, 44.68], [6.84, 3.39, 42.45], [0.7, 1.91, 42.46], [0.7, 10.77, 42.46], [0.7, 0.44, 40.38], [6.85, 10.75, 40.38], [6.84, 1.93, 40.38], [6.84, 3.39, 38.27], [0.7, 1.9, 38.27], [0.7, 10.78, 38.27], [0.7, 0.44, 36.17], [6.85, 10.75, 36.17], [6.84, 1.93, 36.17], [6.9, 3.38, 34.04], [0.76, 1.83, 33.87], [0.67, 10.61, 34.3], [0.8, 0.87, 31.64], [6.79, 11.09, 32.37], [6.84, 2.12, 31.95], [6.58, 3.55, 28.81], [0.12, 2.01, 29.53], [2.29, 11.45, 29.72], [6.83, 9.29, 46.61], [0.7, 7.88, 46.56], [0.7, 4.8, 46.55], [0.7, 6.34, 44.7], [6.84, 4.78, 44.68], [2.74, 7.9, 44.68], [6.84, 9.29, 42.45], [0.7, 7.81, 42.46], [0.7, 4.86, 42.46], [0.7, 6.34, 40.38], [6.85, 4.85, 40.38], [6.84, 7.83, 40.38], [6.84, 9.29, 38.27], [0.7, 7.8, 38.27], [0.7, 4.88, 38.27], [0.7, 6.34, 36.17], [6.85, 4.85, 36.17], [6.84, 7.83, 36.17], [6.79, 9.36, 34.13], [0.74, 7.6, 33.92], [0.78, 4.89, 33.97], [0.83, 6.23, 31.98], [6.95, 4.96, 32.15], [6.85, 7.83, 32.02], [7.93, 9.64, 30.66], [1.93, 8.77, 29.6], [0.97, 4.77, 29.15]], "largest_force_eV_per_A": 0.064}, "notes_on_the_results": {"warnings": ["PbZrO₃'s bare levels, and so the dipole, are those of its partly filled plane, and may be far from a real surface's. So may the line-up, where the crystals hardly bond.", "The joined cell has rearranged, moving an atom of F in PbF₂ by 1.7 Å, and another search could end elsewhere.", "The comparison with measurements had no search of the whole zone, and took every spin–orbit shift from r²SCAN, so it doesn't test how the edges of PbZrO₃ and PbF₂ are found here."]}, "run_times": ["structure search with the learned potential PET-MAD and D3 (248 atoms): 1,166 s on 16 vCPUs (AMD EPYC).", "r²SCAN+rVV10 potentials and edges of a bulk crystal in our DFT code, 2 runs (3 to 40 atoms): 5 to 16 s each on 16 vCPUs (AMD EPYC, Intel Xeon).", "HSE06 band edges of a bulk crystal in our DFT code (40 atoms): 50 s on 60 vCPUs (AMD EPYC).", "HSE06 band edges of a bulk crystal in our DFT code (3 atoms): 6 s on 16 vCPUs (AMD EPYC).", "r²SCAN+rVV10 relaxation of a slab in our DFT code, 6 runs (108 to 248 atoms): 123 to 2,645 s each on 16 vCPUs (AMD EPYC).", "r²SCAN+rVV10 single point of a slab in our DFT code, 2 runs (248 atoms): 185 to 240 s each on 60 vCPUs (Intel Xeon).", "r²SCAN+rVV10 single point of a slab in our DFT code, 3 runs (108 to 140 atoms): 54 to 136 s each on 16 vCPUs (AMD EPYC).", "HSE06 band edges of PbZrO₃, at listed points and over the zone, in our DFT code (40 atoms): 43 s on 16 vCPUs (AMD EPYC).", "HSE06 band edges of PbZrO₃ over the zone, without and with spin–orbit coupling, each started from r²SCAN, in our DFT code (40 atoms): 4,002 s on 16 vCPUs (Intel Xeon).", "HSE06 band edges of PbF₂, at listed points and over the zone, in our DFT code (3 atoms): 8 s on 16 vCPUs (AMD EPYC).", "HSE06 band edges of PbF₂ over the zone, without and with spin–orbit coupling, each started from r²SCAN, in our DFT code (3 atoms): 28 s on 16 vCPUs (Intel Xeon)."]}